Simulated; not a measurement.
{"series": "Wet etching by H₂O₂ with H₃O⁺, as an oxidant, with 3 further water molecules: Ge(SiH₃)–SiH₃, with H or OH on the centre", "what_changes": "the number of OH groups on the centre", "about": "These values are gathered from the members' own records, and the series may have further members that aren't given here. A pair of members is compared in the methods that have both. The methods disagree on it if two put it in opposite orders, each by more than any stated margin, and it's otherwise too close to tell if one is within that margin. Signs are counted likewise. A percentage is null where the mean size is within the margin. Agreement between methods doesn't show that they're right.", "quantities": [{"quantity": "the free-energy barrier at 25 °C, in kJ/mol, as the largest rise from the separate reactants, their complex or an intermediate", "methods_and_checks": ["Each cluster is a free molecule, whose name gives the bond that breaks after a dash, or as atoms 1 and 2 of its SMILES, and one step's rate isn't a film's etch rate. The functionals' values are def2-TZVPD single points by PySCF 2.15.1, in SMD water unless another continuum is named, on B3LYP-D4's structures, which a learned potential proposed, and with B3LYP-D4's vibrations. Any CCSD(T) is Psi4 1.11's DLPNO, with MP2's correction to the basis limit and ωB97M-V's solvation. The separate reactants are the cluster alone, and the etchant with its waters, each at 1 mol/L but for water, which is pure. Every method's barrier is along the path whose top is the lowest found by ωB97M-V, though it may start from a minimum beside that path, and every method's highest free energy is on that same path, which needn't be the lowest by the other methods. These calculations missed their check against measurements. ωB97M-V's barriers are 13 kJ/mol (17%) off on average for molecules in water, and order 49 of 53 clearly different pairs rightly, but its differences are about as far off as the measured ones are large. Against films' etch rates it's 27 kJ/mol (30%) off for Si, Ge and their compounds, and 44 (54%) too low for metals' oxides. It orders only 24 of 35 clear pairs of films rightly, and wrongly makes nitride faster than silica in dilute HF, and Ge slower than Si in H₂O₂.", "In our oxidations by peroxides, ωB97M-V is on average 14 kJ/mol (about 12% of the barrier) above CCSD(T) at 100 highest saddles whose O–O is over 1.7 Å, by up to 49, but on average level with it at 292 shorter ones. So a barrier with a long O–O is probably too high, and its choice between two mechanisms with unlike O–O lengths is unreliable.", "The products' complex is the lowest oxidised form that was found, which may lie further steps beyond the last saddle.", "The etchant's parts start together, and the cost of bringing them together from a dilute bath is left out."], "members": [{"member": "GeH₂(SiH₃)–SiH₃", "note": "Oxidation in one step. Its zero leaves out the coming together of H₂O₂ and H₃O⁺ from a dilute bath, whose free energy is +17 kJ/mol by ωB97M-V at 1 mol/L, from three waters round each. Its record lists a doubt.", "ωB97M-V": 137.4, "PBE0-D3(BJ)": 127.2, "LC-ωPBE-D3(BJ)": 154.5, "ωB97M-V in C-PCM": 146.6}, {"member": "Ge(SiH₃)(OH)₂–SiH₃", "note": "Oxidation in several steps. Its zero leaves out the coming together of H₂O₂ and H₃O⁺ from a dilute bath, whose free energy is +17 kJ/mol by ωB97M-V at 1 mol/L, from three waters round each.", "ωB97M-V": 89.8, "PBE0-D3(BJ)": 90.2, "r²SCAN-D4": 84.7, "LC-ωPBE-D3(BJ)": 110.5, "ωB97M-V in C-PCM": 85.8}]}, {"quantity": "the path's highest free energy above the separate reactants at 25 °C, in kJ/mol", "methods_and_checks": ["Each cluster is a free molecule, whose name gives the bond that breaks after a dash, or as atoms 1 and 2 of its SMILES, and one step's rate isn't a film's etch rate. The functionals' values are def2-TZVPD single points by PySCF 2.15.1, in SMD water unless another continuum is named, on B3LYP-D4's structures, which a learned potential proposed, and with B3LYP-D4's vibrations. Any CCSD(T) is Psi4 1.11's DLPNO, with MP2's correction to the basis limit and ωB97M-V's solvation. The separate reactants are the cluster alone, and the etchant with its waters, each at 1 mol/L but for water, which is pure. Every method's barrier is along the path whose top is the lowest found by ωB97M-V, though it may start from a minimum beside that path, and every method's highest free energy is on that same path, which needn't be the lowest by the other methods. These calculations missed their check against measurements. ωB97M-V's barriers are 13 kJ/mol (17%) off on average for molecules in water, and order 49 of 53 clearly different pairs rightly, but its differences are about as far off as the measured ones are large. Against films' etch rates it's 27 kJ/mol (30%) off for Si, Ge and their compounds, and 44 (54%) too low for metals' oxides. It orders only 24 of 35 clear pairs of films rightly, and wrongly makes nitride faster than silica in dilute HF, and Ge slower than Si in H₂O₂.", "In our oxidations by peroxides, ωB97M-V is on average 14 kJ/mol (about 12% of the barrier) above CCSD(T) at 100 highest saddles whose O–O is over 1.7 Å, by up to 49, but on average level with it at 292 shorter ones. So a barrier with a long O–O is probably too high, and its choice between two mechanisms with unlike O–O lengths is unreliable.", "The products' complex is the lowest oxidised form that was found, which may lie further steps beyond the last saddle.", "The etchant's parts start together, and the cost of bringing them together from a dilute bath is left out."], "members": [{"member": "GeH₂(SiH₃)–SiH₃", "ωB97M-V": 137.4, "PBE0-D3(BJ)": 127.2, "LC-ωPBE-D3(BJ)": 154.5, "ωB97M-V in C-PCM": 146.6}, {"member": "Ge(SiH₃)(OH)₂–SiH₃", "ωB97M-V": 89.8, "PBE0-D3(BJ)": 90.2, "r²SCAN-D4": 84.7, "LC-ωPBE-D3(BJ)": 110.5, "ωB97M-V in C-PCM": 85.8}]}]}